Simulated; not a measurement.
{"reaction": "Ga(C2H5)3 + F → Ga(CH3CH)(C2H5)2 + HF", "what": "Abstraction in the gas: F takes H from C.", "about": "One reaction of two uncharged molecules in the gas. The first is a precursor for atomic layer or chemical vapour deposition, a fragment of one or the product of its earlier exchanges, and the other a co-reactant, etchant, by-product or radical that it may meet. Such reactions run where doses overlap, and are only analogues of those on a surface. The reaction was listed by rule, so the same pair may react faster in another way, and its molecules may never have been made. Each is taken as a monomer, though some, such as BH3 and many of Al's, dimerise. Formulas show which atoms are joined, and no multiple bonds.", "method": {"program": "PySCF 2.15.1, in Gaussian basis sets with density fitting. Elements beyond Kr have scalar-relativistic core potentials, and lighter ones no relativity.", "search": "The learned potential OrbMol-v2 searched each molecule's shapes, conformers and spins. It sought the path from random guesses with the bonds half made, and by drawing the free molecules together, and followed each saddle down on both sides. Isomers of one complex are taken to interconvert freely.", "structures": "The lowest few forms of each molecule and the lowest path's saddles were relaxed in ωB97X-D3(BJ), in def2-TZVP with def2-SVP on C and H. So were that path's intermediates, and the reactants' complex and the deepest one where the potential binds them by over 34 kJ/mol, in one whole spin. That functional also gave the harmonic vibrations (by finite differences), the dipoles, the Mayer bond orders and the Hirshfeld charges, whose free atoms are spherical, spin-restricted Hartree–Fock ones.", "energies": "Single points on those structures in def2-TZVPD, with no counterpoise correction. ωB97M-V is the main method, and each molecule has the spin that is lowest in it. Open shells are unrestricted, and so is a singlet saddle, pair's complex or molecule with a partly filled d shell, where ωB97X-D3(BJ) finds that lower. Those states were tested for stability only in that functional, from which the others start. The d⁰ molecules of Cr, Ru and Os were tested too, unless a doubt says otherwise, but are taken as open shells only where all four functionals prefer that by 8 kJ/mol or more, since exact exchange favours it. Other singlet molecules are restricted and untested. r²SCAN has no exact exchange, and usually puts barriers too low. Spin–orbit coupling is left out, but for the levels of free O, OH and halogen atoms, which are from separate first-order PBE0 runs in our DFT code.", "thermal_terms": "Ideal gases at 1 bar, of rigid rotors with unscaled harmonic vibrations, each in one conformer. The entropy of modes under about 100 cm⁻¹ is damped by Grimme's formula. All the methods share these terms.", "rates": "Transition-state theory from the free reactants over each saddle, with Eckart's tunnelling. That is in series with their meeting, as hard spheres 5 Å across, and with the products' parting, by detailed balance with such a meeting (or for a single product, with its falling apart at kT/h). They're forward rates, in the limit of high pressure, with any complex in a steady state. An error of 10 kJ/mol changes one eightfold at 300 °C. The shared entropies' error can be tenfold too, and isn't in the spread."}, "known_errors": ["Against measurements on small molecules, ωB97M-V missed three of our five marks. Its reaction enthalpies are off by 7 kJ/mol on average (8%) in 27 cases with no transition metal, which passed, and by 20 (24%) in 14 with one, which missed. Its 16 rates of abstraction are off threefold on average, which passed. Its 12 other rates are off twentyfold, and their changes between like cases by 106%, which missed. The worst are its only two of transition metals: Ti(NMe2)4 with NH3 is ten million times too slow, for no known reason, and Fe(CO)4 with H2, which changes spin, 20,000 times too fast. Its 20 activation energies are off by 7 kJ/mol (42%), which missed. In that order CCSD(T), which lacks that Ti case, is off by 6%, 16%, elevenfold, eightfold and 21%. Four more cases have no calculated rate. Nearly all the rates are of silanes and germanes, and none is of Mo, W, Ru, Rh or Ir, nor of an exchange between centres, a silylation, an addition to an oxo or a transfer of O.", "In 47 random cases with a rate, most of them small, a separate search from other random starts gave one over ten times higher in 1 (2%), by 300,000 times, and over ten times lower in 2.", "DFT refines only the potential's lowest saddle for a stage, unless that fails. "], "molecules": {"Ga(C2H5)3": {"spin": "singlet", "reacting_bonds": ["C–H 1.11 Å, order 0.92"], "charges_e": ["Ga +0.50", "C -0.23"], "dipole_D": 0.0, "symmetry_number": 3}, "F": {"spin": "doublet", "dipole_D": 0.0, "symmetry_number": 1}, "Ga(CH3CH)(C2H5)2": {"spin": "doublet", "charges_e": ["Ga +0.46"], "dipole_D": 0.57, "symmetry_number": 1}, "HF": {"spin": "singlet", "reacting_bonds": ["F–H 0.93 Å, order 0.97"], "charges_e": ["F -0.22"], "dipole_D": 1.9, "symmetry_number": 1}}, "reaction_enthalpy_at_298_K_kJ_mol": {"ωB97M-V": -169.5, "PW6B95-D3(BJ)": -171.7, "PBE0-D3(BJ)": -171.1, "r²SCAN-D4": -184.0, "range": "14.5 kJ/mol, 8% of their mean size", "signs": "agree"}, "of_which_zero_point_kJ_mol": -9.1, "reaction_entropy_at_298_K_J_mol_K": 25.8, "ωB97M-V_reaction_free_energy_at_1_bar_kJ_mol": {"100 °C": -179.2, "200 °C": -182.1, "300 °C": -185.0, "400 °C": -187.9}, "paths": [{"whole_spin": "doublet", "tries": 224, "path": "The lowest found. A lower one may exist.", "stages": [{"saddle_between": "the reactants' complex and the products' complex, by descents on the potential, whose saddle is like this one", "imaginary_mode_cm-1": "662i", "enthalpy_over_the_free_reactants_at_298_K_kJ_mol": {"ωB97M-V": -182.9, "PW6B95-D3(BJ)": -187.4, "PBE0-D3(BJ)": -191.2, "r²SCAN-D4": -217.4, "range": "34.5 kJ/mol, 18% of their mean size", "signs": "agree"}, "of_which_zero_point_kJ_mol": -8.6, "entropy_at_298_K_J_mol_K": -122.9, "parting": ["C–H 1.47 Å, order 0.40"], "forming": ["F–H 1.13 Å, order 0.50"], "other_bonds_between_the_two": ["Ga–F 2.12 Å, order 0.36"], "charge_on_the_first_reactants_atoms_e": 0.21, "spin_on_them": 0.94, "structure_Å": "Ga 0.00 0.00 0.00; C 0.46 -1.80 0.64; H -0.19 -2.05 1.49; H 0.17 -2.50 -0.17; C 1.94 -1.98 1.00; H 2.23 -1.33 1.84; H 2.17 -3.02 1.29; H 2.59 -1.72 0.15; C -1.68 0.75 -0.69; H -2.13 1.38 0.11; H -2.40 -0.07 -0.85; C -1.51 1.58 -1.97; H -2.47 2.00 -2.32; H -1.09 0.97 -2.79; H -0.81 2.42 -1.83; C 1.26 1.49 0.78; H 1.57 1.02 -0.58; H 2.02 1.19 1.51; C 0.79 2.90 0.95; H 0.03 3.20 0.22; H 0.37 3.06 1.97; H 1.64 3.61 0.87; F 1.44 0.39 -1.51"}], "lowest_complexes_found": [{"what": "the reactants' complex", "enthalpy_over_the_free_reactants_at_298_K_kJ_mol": {"ωB97M-V": -307.6, "PW6B95-D3(BJ)": -315.2, "PBE0-D3(BJ)": -306.9, "r²SCAN-D4": -335.0, "range": "28.1 kJ/mol, 9% of their mean size", "signs": "agree"}, "entropy_at_298_K_J_mol_K": -103.1, "parting": ["C–H 1.10 Å, order 0.94"], "forming": ["F–H 2.97 Å, order 0.00"], "other_bonds_between_the_two": ["Ga–F 1.80 Å, order 0.89"], "charge_on_the_first_reactants_atoms_e": 0.36, "spin_on_them": 0.98}]}], "rates": {"°C": [100, 200, 300, 400], "log10_rate_constant_cm3_per_molecule_and_s": {"ωB97M-V": [-9.3, -9.2, -9.2, -9.1], "PW6B95-D3(BJ)": [-9.3, -9.2, -9.2, -9.1], "PBE0-D3(BJ)": [-9.3, -9.2, -9.2, -9.1], "r²SCAN-D4": [-9.3, -9.2, -9.2, -9.1], "range": [0.0, 0.0, 0.0, 0.0]}, "ωB97M-V_log10_chance_per_collision": [0.0, 0.0, 0.0, 0.0], "ωB97M-V_limited_at_300_°C_by": "the reactants' meeting, so this is only a ceiling, and the need to line up can make the real rate far lower", "ωB97M-V_tunnelling_factor_at_the_highest_saddle": [1.0, 1.0, 1.0, 1.0]}, "doubts": ["Some of these results are doubtful; see the notes after them."], "notes_on_the_results": {"doubts": ["Its highest saddle lies below the free reactants in electronic energy, where transition-state theory overstates the rate. No barrier was sought on the way into the complex before it.", "At 100 °C and 1 bar a complex's free energy in ωB97M-V is 90 kJ/mol under both the free reactants' and the products'. So once collisions have cooled it the pair can be held there, and the products may come far more slowly than this rate, which counts only free reactants."]}, "run_times": ["search over shapes, conformers and spins, with the learned potential OrbMol-v2, 3 runs (2 to 22 atoms): 12 to 76 s each on 4 vCPUs (AMD EPYC, Intel Xeon).", "ωB97X-D3(BJ) relaxations and vibrations, and single points in four functionals, in PySCF, 2 runs (21 to 22 atoms): 920 to 1,162 s each on 8 vCPUs (AMD EPYC).", "ωB97X-D3(BJ) relaxations and vibrations, and single points in four functionals, in PySCF, 2 runs (1 to 2 atoms): 7 to 10 s each on 4 vCPUs (AMD EPYC, Intel Xeon).", "search for a reaction's path, with the learned potential OrbMol-v2, 2 runs (23 atoms): 834 to 895 s each on 16 vCPUs (AMD EPYC).", "ωB97X-D3(BJ) saddle search and vibrations, and single points in four functionals, in PySCF (23 atoms): 1,410 s on 8 vCPUs (AMD EPYC).", "ωB97X-D3(BJ) relaxation of a complex, its vibrations, and single points in four functionals, in PySCF (23 atoms): 1,346 s on 8 vCPUs (AMD EPYC)."]}